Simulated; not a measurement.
{"formula": "Sr2PoO4", "space_group": "Pbam", "property": "band gap", "method": {"name": "HSE06, without phonons or spin–orbit coupling, but for the values that name the coupling", "program": "dft", "known_error": "We have no test against measurement on compounds of Po or At, and in our tests on 56 of Tl, Pb or Bi, HSE06 without spin–orbit coupling missed the measured gap by 0.5 eV on average, and was usually too wide."}, "notes": ["HSE06's band edges were sought on its k-mesh, at points where the ground state's bands lie at or near their edges, and where its own levels pointed to a narrower gap. So a place that symmetry doesn't fix is usually taken from those bands, and is only rough.", "The change that spin–orbit coupling makes to the gap is from HSE06 made self-consistent with it.", "In our tests on 16 gaps under 4 eV, HSE06 with the coupling was 0.2 eV narrower than measured on average, and it can be 1 eV narrower in an ionic crystal.", "Coordinates of k are in the reciprocal axes of the conventional cell.", "The remaining notes are on the crystal's structure and ground state.", "Rough estimates, from structures that learned potentials relaxed, put some other structures of this formula higher, and DFT didn't calculate them.", "Nearly all the compounds of Po from which the hull is built are copies of like elements' compounds, so a missing competing phase is likelier than usual."], "structure": {"cell": {"a": 6.177, "b": 10.425, "c": 3.543}, "sites": [["Sr", "4g", 0.0699, 0.3193, 0], ["Po", "2b", 0, 0, 0.5], ["O", "4g", 0.231, 0.0456, 0], ["O", "4h", 0.1397, 0.8035, 0.5]], "relaxed_in": "r²SCAN", "starting_structure": "a guess, made by putting other elements into another crystal's structure, with its cell estimated from like compounds, by learned potentials and a fit to DFT's volumes"}, "values": {"band_gap_eV": 2.2, "gap_type": "indirect", "valence_top_at": "near k = (0.2, 0, 0.5)", "conduction_bottom_at": "zone-boundary point k = (0.5, 0.5, 0)", "least_direct_gap_eV": 2.89, "least_direct_gap_at": "zone-boundary point k = (0.5, 0.5, 0)", "band_gap_with_spin_orbit_eV": 1.78, "least_direct_gap_with_spin_orbit_eV": 2.47}, "ground_state": {"method": "r²SCAN", "program": "dft", "energy_above_hull_meV_per_atom": 0, "band_gap_eV": 1.61, "band_gap_with_spin_orbit_eV": 1.23, "magnetic_order": "none"}, "run_times": {"this_property": ["HSE06 single point with band energies, 2 runs (14 atoms): 15 s (20 k-points, bands at 4 k-points) and 54 s (48 k-points, bands at 2 k-points) on 16 vCPUs (Intel Xeon).", "HSE06+SOC single point with band energies (14 atoms, 20 k-points, bands at 4 k-points): 5.5 min on 16 vCPUs (Intel Xeon).", "Together these used 1.8 vCPU-hours."]}}